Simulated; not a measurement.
{"formula": "ZrNb3B4", "space_group": "Pmm2", "property": "Bader charges", "method": {"name": "r²SCAN, with Bader's analysis of the density", "program": "our DFT code", "known_error": "In our tests on over 100 crystals, our DFT code's and VASP's mean charges of an element differed by 0.01 e in the median, and by about 0.3 e at most, in perchlorates, where our DFT code's match a calculation with all the electrons."}, "notes": ["Sites are numbered by element in the order of the structure's list, and are given only where an element's atoms differ by 0.05 e or more.", "A Bader charge is not an oxidation state: in a salt it's usually smaller, and in an alloy it also counts how the atoms share the space.", "Our own script averages the atoms' charges, and gives any maximum of the density on a bond between two like atoms of a non-metal or metalloid to those atoms.", "Electrons between the atoms, as in an electride, count as an atom's unless the density has a maximum there."], "values": {"mean_charges_e": {"Zr": 1.48, "Nb": 1.0, "B": -1.12}, "charges_of_unlike_sites_e": {"Nb1": 1.09, "Nb2": 1.09, "Nb3": 0.81, "B1": -1.1, "B2": -1.08, "B3": -1.08, "B4": -1.2}, "mean_basin_volumes_Å3": {"Zr": 12.7, "Nb": 13.7, "B": 10.3}}, "structure": {"cell": {"a": 3.183, "b": 3.341, "c": 8.965}, "sites": [["Zr", "1a", 0, 0, 0], ["Nb", "1b", 0, 0.5, 0.4984], ["Nb", "1c", 0.5, 0, 0.7034], ["Nb", "1d", 0.5, 0.5, 0.217], ["B", "1a", 0, 0, 0.3001], ["B", "1b", 0, 0.5, 0.7882], ["B", "1c", 0.5, 0, 0.4132], ["B", "1d", 0.5, 0.5, 0.8958]], "relaxed_in": "r²SCAN", "starting_structure": "a guess, made by putting other elements into a structure that a learned potential had relaxed, and scaling its cell"}, "ground_state": {"method": "r²SCAN", "program": "our DFT code", "energy_above_hull_meV_per_atom": 27, "magnetic_order": "none"}, "run_times": {"this_property": ["Our DFT code, r²SCAN single point with Bader charges (8 atoms, 880 k-points): 33 s on 4 vCPUs (AMD EPYC)."]}}